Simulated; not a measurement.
{"series": "Adsorption of NO on metals with adsorbed O", "what_changes": "the metal, with its usual cover of O", "about": "These values are gathered from the members' own records, and the series may have further members that aren't given here. A pair of members is compared in the methods that have both. The methods disagree on it if two put it in opposite orders, each by more than any stated margin, and it's otherwise too close to tell if one is within that margin. Signs are counted likewise. A percentage is null where the mean size is within the margin. Agreement between methods doesn't show that they're right.", "quantities": [{"quantity": "adsorption energy, in eV", "methods_and_checks": ["Plane-wave PAW DFT, with one adsorbate in a periodic slab's cell. A learned potential proposed the poses, r²SCAN+rVV10 relaxed the best, and the other functionals took its lowest structure, which they relaxed again on metals and left as it was elsewhere, so another form may be lower in them. Each value is for the lowest structure found in which the adsorbate stays whole, counted from the clean slab and the free adsorbate, and is negative for binding. A member that reacted in every start, or in effect in its lowest structure, is missing. Reactions weren't searched for and no barrier was calculated, so a member with no remark on a lower product may be only metastable too. Members can also differ in their cell, as each one's coverage shows, and unlike surfaces in their slab's thickness and in how fully they're ended."], "members": [{"member": "Mo(110), with half a layer of O in threefold hollows (2×1)", "note": "0.9 per nm²; N bonded to the surface's Mo at 2.00 Å, with 2 Mo–O bonds of the slab opened; its class is unchecked against measurements", "r²SCAN+rVV10": -3.06, "rev-vdW-DF2": -2.98, "vdW-DF2": -2.26, "RPBE": -2.21}, {"member": "Ru(0001), with a quarter layer of O in hcp hollows (2×2)", "note": "1.0 per nm²; N bonded to the surface's Ru at 1.75 Å; its class is unchecked against measurements", "r²SCAN+rVV10": -2.72, "rev-vdW-DF2": -2.71, "vdW-DF2": -2.23, "RPBE": -2.21}, {"member": "W(110), with half a layer of O in threefold hollows (2×1)", "note": "0.9 per nm²; N bonded to the surface's W at 2.00 Å; its class is unchecked against measurements", "r²SCAN+rVV10": -3.05, "rev-vdW-DF2": -2.91, "RPBE": -2.1}, {"member": "Ir(111), with a quarter layer of O in fcc hollows (2×2)", "note": "1.0 per nm²; N bonded to the surface's Ir at 1.75 Å; its class is unchecked against measurements", "r²SCAN+rVV10": -2.25, "rev-vdW-DF2": -2.23, "vdW-DF2": -1.72, "RPBE": -1.74}], "agreement": {"margin": 0.05, "all methods": {"on_each_member's_sign": {"agree": 4, "disagree": 0}, "on_each_pair's_order": {"agree": 3, "disagree": 1, "too_close_to_tell": 2}}, "rev-vdW-DF2 against r²SCAN+rVV10": {"on_each_member's_sign": {"agree": 4, "disagree": 0}, "on_each_pair's_order": {"agree": 5, "disagree": 0, "too_close_to_tell": 1}, "mean_difference": 0.0625, "mean_absolute_difference_as_percent_of_the_mean_size": 2.3, "mean_absolute_difference_in_changes_between_members_as_percent_of_their_mean_size": 16.3}, "RPBE against r²SCAN+rVV10": {"on_each_member's_sign": {"agree": 4, "disagree": 0}, "on_each_pair's_order": {"agree": 3, "disagree": 1, "too_close_to_tell": 2}, "mean_difference": 0.705, "mean_absolute_difference_as_percent_of_the_mean_size": 25.5, "mean_absolute_difference_in_changes_between_members_as_percent_of_their_mean_size": 60.1}, "vdW-DF2 against r²SCAN+rVV10": {"on_each_member's_sign": {"agree": 3, "disagree": 0}, "on_each_pair's_order": {"agree": 2, "disagree": 0, "too_close_to_tell": 1}, "mean_difference": 0.607, "mean_absolute_difference_as_percent_of_the_mean_size": 22.7, "mean_absolute_difference_in_changes_between_members_as_percent_of_their_mean_size": 38.3}}}]}